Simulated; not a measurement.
{"formula": "Eu3P6O6N8", "space_group": "P-3", "property": "orbital make-up of the electronic states", "method": {"name": "r²SCAN, with Löwdin's projections of the states", "program": "our DFT code", "known_error": "In our tests on 61 crystals, our DFT code and VASP agreed within 0.05 eV on a centre and 1 point on a share nine times in ten, but another choice of orbitals often changes a share by 10 to 60% of itself, and typically moves a centre by 0.1 eV, or by 0.3 for an early metal's d and 0.7 for a metal's p."}, "notes": ["Our DFT code projects the states on free atoms' orbitals, made orthogonal by Löwdin's method, and our own script averages over energy, so counts and shares are approximate.", "A shell's centre is the mean energy of the middle 80% of its filled states, over all its element's atoms, and its marks are the means around their 10% and 90% points. Its count includes its share of the bonds, so a formally empty shell has one too.", "Energies are from the valence-band top, and states are counted down to −12 eV. A shell may have gaps between its marks, so its centre is a mean and needn't be a level. Weight in a distant band can pull a mark far out, and the centre too.", "The shares of the highest filled and the lowest empty state are means over any states that are degenerate with them. Those within 0.3 eV can differ, since a flatter band nearby can outweigh that state.", "The rest of the states lies in shells that aren't named, such as most elements' outer s, or in no orbital, as between the atoms. At the lowest empty state it is so large that the named shells are a poor description. Most metals' empty p shells aren't projected on, so their neighbours' counts and shares take in part of that weight.", "The d shell of Eu is wide enough to take in part of the neighbours' states, so its weight in the filled states can be too high.", "These states are calculated without spin–orbit coupling, which would split Eu 4f.", "The remaining notes are on the crystal's structure and ground state.", "r²SCAN can make the volume of a compound of divalent Eu 5% too small.", "r²SCAN puts europium's filled 4f states too high, so the real gap may be much wider than r²SCAN's.", "r²SCAN can choose the wrong magnetic order, or give one to a crystal that really has none."], "caution": "Some of these results are doubtful; see the notes after them.", "values": {"filled_shells": {"Eu 5d": {"electrons_per_atom": 0.7, "centre_eV": -6.92, "lower_mark_eV": -9.6, "upper_mark_eV": -4.6}, "Eu 4f": {"electrons_per_atom": 7.0, "centre_eV": -0.25, "lower_mark_eV": -0.3, "upper_mark_eV": -0.1}, "P 3p": {"electrons_per_atom": 1.1, "centre_eV": -9.58, "lower_mark_eV": -11.3, "upper_mark_eV": -6.4}, "O 2p": {"electrons_per_atom": 4.8, "centre_eV": -7.03, "lower_mark_eV": -9.5, "upper_mark_eV": -5.1}, "N 2p": {"electrons_per_atom": 3.9, "centre_eV": -6.56, "lower_mark_eV": -10.6, "upper_mark_eV": -4.3}}, "shares_within_0.3_eV_of_the_valence_band_top_percent": {"Eu 4f": 99}, "shares_within_0.3_eV_of_the_conduction_band_bottom_percent": {"Eu 5d": 55, "P 3p": 10, "N 2p": 8, "O 2p": 3, "Eu 4f": 1, "the rest": 23}, "shares_of_the_highest_filled_state_percent": {"Eu 4f": 98, "O 2p": 1}, "shares_of_the_lowest_empty_state_percent": {"Eu 5d": 39, "N 2p": 6, "P 3p": 4, "O 2p": 2, "the rest": 49}, "other_spins_edge_below_the_valence_band_top_eV": 3.5, "other_spins_edge_above_the_conduction_band_bottom_eV": 0.42, "top_and_bottom_have_opposite_spins": false}, "structure": {"cell": {"a": 7.306, "c": 6.002}, "sites": [["Eu", "1a", 0, 0, 0], ["Eu", "2d", "1/3", "2/3", 0.1183], ["P", "6g", 0.1762, 0.3982, 0.6107], ["O", "6g", 0.0739, 0.365, 0.8401], ["N", "2d", "1/3", "2/3", 0.5791], ["N", "6g", 0.028, 0.3302, 0.393]], "relaxed_in": "r²SCAN", "starting_structure": "a guess, made by putting other elements into another crystal's structure, and relaxing or resizing it with learned potentials"}, "ground_state": {"method": "r²SCAN", "program": "our DFT code", "energy_above_hull_meV_per_atom": 0, "magnetic_order": "ferromagnetic", "kind_of_order_is_decided_in_this_method": false}, "notes_on_the_results": {"notes": ["What a shell has below the lowest energy that is counted, as in the 2s bands of N, O and F, is left out, so its count can be short. That limit may run through a band here, so the marks and centres of P 3p and N 2p may depend on it.", "The remaining notes are on the crystal's structure and ground state.", "The magnetic order is undecided, since the lowest states are too close to rank with confidence.", "The gap depends on the order: in r²SCAN and on the same k-points, another state, with opposed spins and no net moment, has a gap that is 0.12 eV wider."]}, "run_times": {"this_property": ["Our DFT code, r²SCAN single point with density of states (23 atoms, 4×4×4 k-mesh, 9×9×9 k-mesh for the density of states, spin-polarised): 44 s on 16 vCPUs (AMD EPYC)."]}}